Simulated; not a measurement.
{"formula": "Cm2Se2S", "space_group": "Cmcm", "property": "Bader charges", "method": {"name": "r²SCAN+rVV10, with Bader's analysis of the density", "program": "our DFT code", "known_error": "In our tests on over 100 crystals, our DFT code's and VASP's mean charges of an element differed by 0.01 e in the median, and by about 0.3 e at most, in perchlorates, where our DFT code's match a calculation with all the electrons."}, "notes": ["A Bader charge is not an oxidation state: in a salt it's usually smaller, and in an alloy it also counts how the atoms share the space.", "Our own script averages the atoms' charges, and gives any maximum of the density on a bond between two like atoms of a non-metal or metalloid to those atoms.", "The values leave out spin–orbit coupling.", "The remaining notes are on the crystal's structure and ground state.", "Nearly all the compounds of Cm from which the hull is built are copies of like elements' compounds, so a missing competing phase is likelier than usual.", "r²SCAN+rVV10 can choose the wrong magnetic order, or give one to a crystal that really has none."], "caution": "The crystal's structure or ground state is in some doubt; see the notes after the results.", "values": {"mean_charges_e": {"Cm": 1.8, "Se": -1.18, "S": -1.24}, "mean_basin_volumes_Å3": {"Cm": 20.0, "Se": 30.8, "S": 27.6}}, "structure": {"cell": {"a": 4.04, "b": 13.298, "c": 9.614}, "sites": [["Cm", "4a", 0, 0, 0], ["Cm", "4c", 0, 0.2612, 0.25], ["Se", "8f", 0, 0.3515, 0.5662], ["S", "4c", 0, 0.9032, 0.25]], "relaxed_in": "r²SCAN+rVV10", "starting_structure": "a guess, made by putting other elements into another crystal's structure, with its cell estimated from like compounds, by learned potentials and a fit to DFT's volumes"}, "ground_state": {"method": "r²SCAN+rVV10", "program": "our DFT code", "energy_above_hull_meV_per_atom": 14, "magnetic_order": "ferrimagnetic"}, "notes_on_the_results": {"notes": ["The remaining notes are on the crystal's structure and ground state.", "Its opposed Cm moments are equal, as in an antiferromagnet, and it counts as ferrimagnetic only because no symmetry relates their sites.", "At its size, the gap in r²SCAN+rVV10 is typically 20 to 40% too narrow, by our tests, and can be under half the real one."]}, "run_times": {"this_property": ["Our DFT code, r²SCAN+rVV10 single point with Bader charges (10 atoms, 162 k-points, spin-polarised): 22 s on 16 vCPUs (AMD EPYC)."]}}